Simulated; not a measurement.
{"material": "P6₃/mmc MoTe₂(0001) on Fm-3m Li₂O(111)", "family": "junctions of semiconductors and insulators", "design": {"substrate": "Li2O", "film": "MoTe2", "fit": 1}, "method": "One abrupt interface between two stoichiometric slabs in vacuum, at 0 K, with the film strained to the substrate. Indices are on the axes of each space group's standard setting. Each crystal was relaxed beforehand in r²SCAN+rVV10 in VASP. The learned potential PET-MAD ranked its faces and endings, and with D3 chose the arrangement, and but for magnetic metals and some other magnets set the film's thinning and inner displacements and each slab's far face, which DFT holds as they are. r²SCAN+rVV10 in our DFT code (PAW, 480 eV, dipole correction) relaxed up to 6 Å on each side of the interface, and the same atoms of each slab alone, for up to three pairs of endings. The values are those of the pair with the highest work of separation less the cost of its two cuts, which is the potential's less what the bare slabs gain in DFT. Band edges are those of the unstrained bulk crystals in HSE06, plus any spin–orbit shift from r²SCAN in VASP, lined up by the atoms' potentials in each slab's middle, and followed to the interface along any field there.", "check_against_measurements": {"summary": "The valence offsets were compared with published measurements on 103 pairs, whatever face was measured, and the conduction offsets on 40, many of them derived from measured gaps. They were 0.91 and 0.93 eV off (root mean square). Half of the valence offsets were within 0.38 eV, but 19 missed by over 1 eV, and the worst by 3.9 eV. Sorted afterwards, those with a face that is said to be made neutral by a partly filled plane, or with a warning of a field, did no better than predicting no change, and those with a gap of over 6 eV were about 1.2 eV off. The work and the dipole are unchecked. About a fifth of the library was added after this comparison: most of its magnets, ordered alloys and semimetals, every crystal of over 24 atoms, and those with Pr, Nd or a noble gas.", "properties": {"valence offset": {"bar": "missed, with a mean error in a change of 0.92 eV, against a bar of 0.35 and 1.76 for predicting no change", "least_change_taken_as_resolved": "0.95 eV"}, "conduction offset": {"bar": "missed, with a mean error in a change of 0.70 eV, against a bar of 0.35 and 1.42 for predicting no change", "least_change_taken_as_resolved": "0.95 eV"}}}, "known_limit": "Our DFT code often warns that a k-mesh, which is shifted off Γ, lacks the crystal's symmetry. For 107 bulk crystals with that warning, the HSE06 gaps were within 0.1 eV of VASP's. Its effect on the slabs is untested.", "warnings": ["Nothing tests how far the two crystals would react in time, or whether this interface could be grown. Other faces, endings or oxygen contents can give very different values."], "substrate": {"formula": "Li2O", "space_group": "Fm-3m", "lattice_lengths_A": [4.565, 4.565, 4.565], "face": "(111)", "cells_in_the_ending": 1, "outer_planes_before_relaxing": "Li, O at 0.7 Å, Li at 1.3 Å, Li at 2.6 Å", "on_the_relaxed_bare_face": "each element's outermost atom lies at a depth of 0.0 Å for Li and 0.6 Å for O", "hse06_gap_eV": 6.67, "r2scan_rvv10_gap_without_spin_orbit_coupling_eV": 5.72, "spin_orbit_coupling_included": false, "bare_ionisation_energy_eV": 4.97, "bare_electron_affinity_eV": -1.69}, "film": {"formula": "MoTe2", "space_group": "P6_3/mmc", "lattice_lengths_A": [3.546, 3.546, 14.239], "face": "(0001)", "cells_in_the_ending": 1, "outer_planes_before_relaxing": "Te, Mo at 1.8 Å", "on_the_relaxed_bare_face": "each element's outermost atom lies at a depth of 0.0 Å for Te and 1.8 Å for Mo", "note": "The lattice lengths are the unstrained crystal's, and the bare levels the strained film's.", "hse06_gap_eV": 1.21, "r2scan_rvv10_gap_without_spin_orbit_coupling_eV": 0.9, "spin_orbit_coupling_included": true, "bare_ionisation_energy_eV": 5.24, "bare_electron_affinity_eV": 4.03}, "fit": "7 cells of MoTe₂(0001) on 9 of Li₂O(111), with [1-540] along [10-1], in 81.2 Å² and 273 atoms; the film is strained by +3.2% and +3.2% in the plane and −1.9% along its normal", "values": {"valence_offset_eV": 0.26, "conduction_offset_eV": -5.2, "work_of_separation_J_per_m2": 0.31, "shortest_distance_across_A": 3.0, "interface_dipole_eV": 0.53, "alignment": "straddling (type I), with the lower conduction edge in MoTe₂ and the higher valence edge in MoTe₂"}, "standard_errors": {}, "definitions": {"valence_offset_eV": "The film's valence edge less the substrate's.", "conduction_offset_eV": "The film's conduction edge less the substrate's.", "work_of_separation_J_per_m2": "The energy to part the interface into two relaxed slabs, with the film still strained.", "shortest_distance_across_A": "The shortest distance between an atom of the substrate and one of the film.", "interface_dipole_eV": "How far joining raises the film's levels against the substrate's, from where a common vacuum level puts them."}, "search": ["the learned potential PET-MAD, with D3's dispersion, relaxed 32 placings, and has a work of separation of 0.54 J/m² for this one", "Li₂O ends, before relaxing and in one cell of its face, in Li, O at 0.7 Å, Li at 1.3 Å, Li at 2.6 Å", "MoTe₂ ends, before relaxing and in one cell of its face, in Te, Mo at 1.8 Å"], "other_endings": [], "bonding": "shortest distance across 3.00 Å (Te–Li, the film's atom first); contacts within 1.17 times their covalent radii and 0.7 Å of both atoms' shortest: Te–Li 3.7 per nm² at 3.00–3.02 Å", "structure": {"cell_A": [[9.683, 0.0, 0.0], [-4.842, 8.386, 0.0], [0.0, 0.0, 57.6]], "symbols": "Li O Li Li O Li Li O Li Li O Li Li O Li Li O Li Li O Li Li O Li Li O Li Li O Li Li O Li Li O Li Li O Li Li O Li Li O Li Li O Li Li O Li Li O Li Li O Li Li O Li Li O Li Li O Li Li O Li Li O Li Li O Li Li O Li Li O Li Li O Li Li O Li Li O Li Li O Li Li O Li Li O Li Li O Li Li O Li Li O Li Li O Li Li O Li Li O Li Li O Li Li O Li Li O Li Li O Li Li O Li Li O Li Li O Li Li O Li Li O Li Li O Li Li O Li Li O Li Li O Li Li O Li Li O Li Li O Li Li O Li Li O Li Li O Li Li O Li Li O Li Li O Li Li O Li Li O Li Te Mo Te Te Mo Te Te Mo Te Te Mo Te Te Mo Te Te Mo Te Te Mo Te Te Mo Te Te Mo Te Te Mo Te Te Mo Te Te Mo Te Te Mo Te Te Mo Te Te Mo Te Te Mo Te Te Mo Te Te Mo Te Te Mo Te Te Mo Te Te Mo Te Te Mo Te Te Mo Te Te Mo Te Te Mo Te Te Mo Te Te Mo Te Te Mo Te", "substrate_atoms": 189, "positions_from_the_learned_potential_A": [[0.0, 1.86, 6.72], [-1.61, 2.79, 7.35], [1.62, 0.93, 8.01], [8.07, 2.79, 9.32], [1.62, 0.93, 9.98], [0.0, 1.86, 10.62], [1.61, 0.93, 11.93], [-0.0, 1.86, 12.59], [-1.61, 2.8, 13.25], [-0.0, 1.86, 14.56], [-1.61, 2.8, 15.22], [1.61, 0.93, 15.88], [-1.61, 2.8, 17.2], [1.61, 0.93, 17.86], [-0.0, 1.86, 18.52], [1.61, 0.93, 19.83], [0.0, 1.86, 20.47], [8.07, 2.79, 21.13], [0.0, 1.86, 22.45], [4.84, 8.37, 23.08], [1.61, 0.93, 23.74], [-1.61, 4.66, 6.72], [-3.23, 5.59, 7.35], [0.0, 3.73, 8.01], [6.46, 5.59, 9.32], [0.0, 3.73, 9.98], [-1.61, 4.66, 10.62], [-0.0, 3.73, 11.93], [-1.61, 4.66, 12.59], [-3.23, 5.59, 13.25], [-1.61, 4.66, 14.56], [-3.23, 5.59, 15.22], [-0.0, 3.73, 15.88], [-3.23, 5.59, 17.2], [-0.0, 3.73, 17.86], [-1.61, 4.66, 18.52], [0.0, 3.73, 19.83], [-1.61, 4.66, 20.46], [6.45, 5.59, 21.13], [-1.61, 4.66, 22.46], [-1.6, 2.79, 23.08], [0.0, 3.72, 23.74], [-3.23, 7.45, 6.72], [-4.84, 8.38, 7.35], [-1.61, 6.52, 8.01], [4.84, 8.38, 9.32], [-1.61, 6.52, 9.98], [-3.23, 7.45, 10.62], [-1.61, 6.52, 11.93], [-3.23, 7.45, 12.59], [4.84, 8.39, 13.25], [-3.23, 7.45, 14.56], [-4.84, 8.39, 15.22], [-1.61, 6.52, 15.88], [-4.84, 8.39, 17.2], [-1.61, 6.52, 17.86], [-3.23, 7.45, 18.52], [-1.61, 6.52, 19.83], [-3.23, 7.46, 20.46], [4.84, 8.38, 21.13], [-3.23, 7.46, 22.46], [-3.23, 5.59, 23.07], [-1.62, 6.52, 23.73], [3.23, 1.86, 6.72], [1.62, 2.79, 7.35], [4.85, 0.93, 8.01], [1.61, 2.79, 9.32], [4.85, 0.93, 9.98], [3.23, 1.86, 10.62], [4.84, 0.93, 11.93], [3.23, 1.86, 12.59], [1.61, 2.8, 13.25], [3.23, 1.86, 14.56], [1.61, 2.8, 15.22], [4.84, 0.93, 15.88], [1.61, 2.8, 17.2], [4.84, 0.93, 17.86], [3.23, 1.86, 18.52], [4.84, 0.93, 19.83], [3.23, 1.86, 20.46], [1.61, 2.79, 21.13], [3.22, 1.86, 22.46], [3.23, 0.01, 23.08], [4.84, 0.94, 23.72], [1.62, 4.66, 6.72], [0.0, 5.59, 7.35], [3.23, 3.73, 8.01], [0.0, 5.59, 9.32], [3.23, 3.73, 9.98], [1.61, 4.66, 10.62], [3.23, 3.73, 11.93], [1.61, 4.66, 12.59], [0.0, 5.59, 13.25], [1.61, 4.66, 14.56], [0.0, 5.59, 15.22], [3.23, 3.73, 15.88], [0.0, 5.59, 17.2], [3.23, 3.73, 17.86], [1.61, 4.66, 18.52], [3.23, 3.73, 19.83], [1.61, 4.66, 20.46], [-0.0, 5.59, 21.13], [1.61, 4.66, 22.46], [1.61, 2.79, 23.08], [3.22, 3.72, 23.74], [0.0, 7.45, 6.72], [-1.61, 8.38, 7.35], [1.62, 6.52, 8.01], [-1.61, 8.38, 9.32], [1.62, 6.52, 9.98], [0.0, 7.45, 10.62], [1.61, 6.52, 11.93], [-0.0, 7.45, 12.59], [-1.61, 8.39, 13.25], [-0.0, 7.45, 14.56], [-1.61, 8.39, 15.22], [1.61, 6.52, 15.88], [-1.61, 8.39, 17.2], [1.61, 6.52, 17.86], [-0.0, 7.45, 18.52], [1.62, 6.52, 19.83], [-0.0, 7.45, 20.46], [3.23, 0.0, 21.13], [-0.0, 7.46, 22.45], [-0.01, 5.6, 23.08], [1.6, 6.52, 23.73], [6.46, 1.86, 6.72], [4.84, 2.79, 7.35], [8.07, 0.93, 8.01], [4.84, 2.79, 9.32], [8.07, 0.93, 9.98], [6.46, 1.86, 10.62], [8.07, 0.93, 11.93], [6.46, 1.86, 12.59], [4.84, 2.8, 13.25], [6.46, 1.86, 14.56], [4.84, 2.8, 15.22], [8.07, 0.93, 15.88], [4.84, 2.8, 17.2], [8.07, 0.93, 17.86], [6.46, 1.86, 18.52], [8.07, 0.93, 19.83], [6.46, 1.86, 20.46], [4.84, 2.8, 21.13], [6.46, 1.86, 22.45], [6.45, 0.0, 23.06], [8.07, 0.92, 23.72], [4.84, 4.66, 6.72], [3.23, 5.59, 7.35], [6.46, 3.73, 8.01], [3.23, 5.59, 9.32], [6.46, 3.73, 9.98], [4.84, 4.66, 10.62], [6.46, 3.73, 11.93], [4.84, 4.66, 12.59], [3.23, 5.59, 13.25], [4.84, 4.66, 14.56], [3.23, 5.59, 15.22], [6.46, 3.73, 15.88], [3.23, 5.59, 17.2], [6.46, 3.73, 17.86], [4.84, 4.66, 18.52], [6.46, 3.73, 19.83], [4.84, 4.66, 20.46], [3.22, 5.59, 21.13], [4.84, 4.66, 22.46], [4.85, 2.8, 23.08], [6.46, 3.73, 23.73], [3.23, 7.45, 6.72], [1.62, 8.38, 7.35], [4.85, 6.52, 8.01], [1.61, 8.38, 9.32], [4.85, 6.52, 9.98], [3.23, 7.45, 10.62], [4.84, 6.52, 11.93], [3.23, 7.45, 12.59], [1.61, 8.39, 13.25], [3.23, 7.45, 14.56], [1.61, 8.39, 15.22], [4.84, 6.52, 15.88], [1.61, 8.39, 17.2], [4.84, 6.52, 17.86], [3.23, 7.45, 18.52], [4.84, 6.52, 19.83], [3.23, 7.45, 20.46], [1.61, 8.39, 21.12], [3.22, 7.45, 22.45], [3.22, 5.58, 23.08], [4.83, 6.51, 23.73], [2.29, 0.71, 50.88], [-1.86, 7.1, 49.12], [2.29, 0.71, 47.37], [-1.86, 7.11, 44.0], [2.29, 0.72, 42.23], [-1.86, 7.11, 40.47], [2.29, 0.72, 37.01], [-1.86, 7.11, 35.25], [2.29, 0.72, 33.49], [-1.85, 7.14, 30.13], [2.29, 0.74, 28.36], [-1.85, 7.12, 26.62], [-0.47, 3.11, 50.88], [0.22, 1.11, 49.12], [-0.47, 3.11, 47.37], [0.22, 1.12, 44.0], [-0.48, 3.11, 42.23], [0.21, 1.12, 40.47], [-0.47, 3.11, 37.01], [0.22, 1.12, 35.25], [-0.47, 3.12, 33.49], [0.22, 1.15, 30.12], [-0.47, 3.15, 28.36], [0.21, 1.15, 26.6], [3.68, 7.9, 50.88], [4.37, 5.91, 49.12], [3.68, 7.9, 47.37], [4.36, 5.91, 44.0], [3.67, 7.91, 42.23], [4.36, 5.91, 40.47], [3.68, 7.91, 37.01], [4.37, 5.91, 35.25], [3.68, 7.91, 33.49], [4.37, 5.93, 30.13], [3.68, 7.94, 28.37], [4.38, 5.94, 26.62], [6.44, 5.5, 50.88], [7.13, 3.51, 49.12], [6.44, 5.51, 47.37], [7.13, 3.51, 44.0], [6.44, 5.51, 42.23], [7.13, 3.51, 40.47], [6.44, 5.51, 37.01], [7.13, 3.52, 35.25], [6.44, 5.51, 33.49], [7.14, 3.53, 30.13], [6.45, 5.54, 28.38], [7.12, 3.54, 26.62], [5.75, 1.91, 50.88], [1.6, 8.3, 49.12], [5.75, 1.91, 47.37], [1.6, 8.3, 44.0], [5.75, 1.92, 42.23], [1.6, 8.31, 40.47], [5.75, 1.92, 37.01], [1.6, 8.31, 35.25], [5.75, 1.92, 33.49], [1.61, 8.33, 30.13], [5.75, 1.94, 28.37], [1.6, 8.33, 26.62], [0.22, 6.7, 50.88], [0.91, 4.71, 49.12], [0.22, 6.7, 47.37], [0.91, 4.71, 44.0], [0.22, 6.71, 42.23], [0.91, 4.71, 40.47], [0.22, 6.71, 37.01], [0.91, 4.71, 35.25], [0.22, 6.71, 33.49], [0.92, 4.73, 30.12], [0.23, 6.73, 28.37], [0.92, 4.74, 26.6], [2.99, 4.31, 50.88], [3.67, 2.31, 49.12], [2.98, 4.31, 47.37], [3.67, 2.31, 44.0], [2.98, 4.31, 42.23], [3.67, 2.32, 40.47], [2.99, 4.31, 37.01], [3.68, 2.32, 35.25], [2.99, 4.31, 33.49], [3.67, 2.34, 30.12], [2.99, 4.34, 28.36], [3.68, 2.33, 26.6]], "relaxed_positions_A": [[0.0, 1.86, 6.72], [-1.61, 2.79, 7.35], [1.62, 0.93, 8.01], [8.07, 2.79, 9.32], [1.62, 0.93, 9.98], [0.0, 1.86, 10.62], [1.61, 0.93, 11.93], [0.0, 1.86, 12.59], [-1.61, 2.8, 13.25], [0.0, 1.86, 14.56], [-1.61, 2.8, 15.22], [1.61, 0.93, 15.88], [-1.61, 2.8, 17.2], [1.61, 0.93, 17.86], [0.0, 1.86, 18.52], [1.61, 0.93, 19.83], [0.0, 1.86, 20.49], [8.07, 2.79, 21.14], [0.0, 1.86, 22.47], [4.84, 8.38, 23.12], [1.61, 0.93, 23.77], [-1.61, 4.66, 6.72], [-3.23, 5.59, 7.35], [0.0, 3.73, 8.01], [6.46, 5.59, 9.32], [0.0, 3.73, 9.98], [-1.61, 4.66, 10.62], [0.0, 3.73, 11.93], [-1.61, 4.66, 12.59], [-3.23, 5.59, 13.25], [-1.61, 4.66, 14.56], [-3.23, 5.59, 15.22], [0.0, 3.73, 15.88], [-3.23, 5.59, 17.2], [0.0, 3.73, 17.86], [-1.61, 4.66, 18.52], [0.0, 3.73, 19.83], [-1.61, 4.66, 20.49], [6.46, 5.59, 21.14], [-1.61, 4.66, 22.46], [-1.61, 2.79, 23.12], [0.0, 3.73, 23.77], [-3.23, 7.45, 6.72], [-4.84, 8.38, 7.35], [-1.61, 6.52, 8.01], [4.84, 8.38, 9.32], [-1.61, 6.52, 9.98], [-3.23, 7.45, 10.62], [-1.61, 6.52, 11.93], [-3.23, 7.45, 12.59], [4.84, 8.39, 13.25], [-3.23, 7.45, 14.56], [-4.84, 8.39, 15.22], [-1.61, 6.52, 15.88], [-4.84, 8.39, 17.2], [-1.61, 6.52, 17.86], [-3.23, 7.45, 18.52], [-1.61, 6.52, 19.83], [-3.23, 7.45, 20.49], [4.84, 8.38, 21.14], [-3.23, 7.45, 22.46], [-3.23, 5.59, 23.12], [-1.62, 6.53, 23.76], [3.23, 1.86, 6.72], [1.62, 2.79, 7.35], [4.85, 0.93, 8.01], [1.61, 2.79, 9.32], [4.85, 0.93, 9.98], [3.23, 1.86, 10.62], [4.84, 0.93, 11.93], [3.23, 1.86, 12.59], [1.61, 2.8, 13.25], [3.23, 1.86, 14.56], [1.61, 2.8, 15.22], [4.84, 0.93, 15.88], [1.61, 2.8, 17.2], [4.84, 0.93, 17.86], [3.23, 1.86, 18.52], [4.84, 0.93, 19.83], [3.23, 1.86, 20.49], [1.61, 2.8, 21.14], [3.23, 1.87, 22.47], [3.23, 0.01, 23.12], [4.84, 0.94, 23.75], [1.62, 4.66, 6.72], [0.0, 5.59, 7.35], [3.23, 3.73, 8.01], [0.0, 5.59, 9.32], [3.23, 3.73, 9.98], [1.61, 4.66, 10.62], [3.23, 3.73, 11.93], [1.61, 4.66, 12.59], [0.0, 5.59, 13.25], [1.61, 4.66, 14.56], [0.0, 5.59, 15.22], [3.23, 3.73, 15.88], [0.0, 5.59, 17.2], [3.23, 3.73, 17.86], [1.61, 4.66, 18.52], [3.23, 3.73, 19.83], [1.61, 4.66, 20.49], [-0.0, 5.59, 21.14], [1.61, 4.66, 22.47], [1.61, 2.79, 23.13], [3.23, 3.72, 23.77], [0.0, 7.45, 6.72], [-1.61, 8.38, 7.35], [1.62, 6.52, 8.01], [-1.61, 8.38, 9.32], [1.62, 6.52, 9.98], [0.0, 7.45, 10.62], [1.61, 6.52, 11.93], [0.0, 7.45, 12.59], [-1.61, 8.39, 13.25], [0.0, 7.45, 14.56], [-1.61, 8.39, 15.22], [1.61, 6.52, 15.88], [-1.61, 8.39, 17.2], [1.61, 6.52, 17.86], [0.0, 7.45, 18.52], [1.61, 6.52, 19.83], [-0.0, 7.45, 20.48], [3.23, 0.0, 21.14], [-0.0, 7.46, 22.46], [-0.01, 5.6, 23.12], [1.61, 6.52, 23.75], [6.46, 1.86, 6.72], [4.84, 2.79, 7.35], [8.07, 0.93, 8.01], [4.84, 2.79, 9.32], [8.07, 0.93, 9.98], [6.46, 1.86, 10.62], [8.07, 0.93, 11.93], [6.46, 1.86, 12.59], [4.84, 2.8, 13.25], [6.46, 1.86, 14.56], [4.84, 2.8, 15.22], [8.07, 0.93, 15.88], [4.84, 2.8, 17.2], [8.07, 0.93, 17.86], [6.46, 1.86, 18.52], [8.07, 0.93, 19.83], [6.46, 1.86, 20.48], [4.84, 2.8, 21.14], [6.46, 1.86, 22.46], [6.45, 0.0, 23.1], [8.07, 0.93, 23.75], [4.84, 4.66, 6.72], [3.23, 5.59, 7.35], [6.46, 3.73, 8.01], [3.23, 5.59, 9.32], [6.46, 3.73, 9.98], [4.84, 4.66, 10.62], [6.46, 3.73, 11.93], [4.84, 4.66, 12.59], [3.23, 5.59, 13.25], [4.84, 4.66, 14.56], [3.23, 5.59, 15.22], [6.46, 3.73, 15.88], [3.23, 5.59, 17.2], [6.46, 3.73, 17.86], [4.84, 4.66, 18.52], [6.46, 3.73, 19.83], [4.84, 4.66, 20.49], [3.23, 5.59, 21.14], [4.84, 4.66, 22.46], [4.85, 2.8, 23.12], [6.46, 3.73, 23.76], [3.23, 7.45, 6.72], [1.62, 8.38, 7.35], [4.85, 6.52, 8.01], [1.61, 8.38, 9.32], [4.85, 6.52, 9.98], [3.23, 7.45, 10.62], [4.84, 6.52, 11.93], [3.23, 7.45, 12.59], [1.61, 8.39, 13.25], [3.23, 7.45, 14.56], [1.61, 8.39, 15.22], [4.84, 6.52, 15.88], [1.61, 8.39, 17.2], [4.84, 6.52, 17.86], [3.23, 7.45, 18.52], [4.84, 6.52, 19.83], [3.23, 7.45, 20.48], [1.61, 8.39, 21.14], [3.22, 7.45, 22.46], [3.22, 5.59, 23.12], [4.84, 6.51, 23.76], [2.3, 0.74, 50.96], [-1.85, 7.13, 49.2], [2.3, 0.74, 47.45], [-1.85, 7.13, 44.08], [2.3, 0.74, 42.31], [-1.85, 7.13, 40.55], [2.3, 0.74, 37.09], [-1.85, 7.13, 35.33], [2.3, 0.74, 33.57], [-1.85, 7.14, 30.18], [2.29, 0.74, 28.42], [-1.86, 7.12, 26.68], [-0.47, 3.13, 50.96], [0.22, 1.14, 49.2], [-0.47, 3.13, 47.45], [0.22, 1.14, 44.08], [-0.47, 3.14, 42.31], [0.22, 1.14, 40.55], [-0.47, 3.14, 37.09], [0.22, 1.14, 35.33], [-0.47, 3.14, 33.57], [0.22, 1.14, 30.17], [-0.47, 3.14, 28.42], [0.22, 1.15, 26.66], [3.68, 7.92, 50.96], [4.37, 5.93, 49.2], [3.68, 7.93, 47.45], [4.37, 5.93, 44.08], [3.68, 7.93, 42.31], [4.37, 5.93, 40.55], [3.68, 7.93, 37.09], [4.37, 5.93, 35.33], [3.68, 7.93, 33.57], [4.37, 5.93, 30.18], [3.68, 7.93, 28.43], [4.39, 5.94, 26.68], [6.45, 5.53, 50.96], [7.14, 3.53, 49.2], [6.45, 5.53, 47.45], [7.14, 3.54, 44.08], [6.45, 5.53, 42.31], [7.14, 3.54, 40.55], [6.45, 5.53, 37.09], [7.14, 3.54, 35.33], [6.45, 5.54, 33.57], [7.14, 3.53, 30.18], [6.45, 5.53, 28.45], [7.13, 3.55, 26.68], [5.76, 1.93, 50.96], [1.61, 8.32, 49.2], [5.76, 1.94, 47.45], [1.6, 8.33, 44.08], [5.76, 1.94, 42.31], [1.6, 8.33, 40.55], [5.76, 1.94, 37.09], [1.61, 8.33, 35.33], [5.76, 1.94, 33.57], [1.61, 8.33, 30.18], [5.75, 1.94, 28.43], [1.61, 8.33, 26.67], [0.23, 6.72, 50.96], [0.91, 4.73, 49.2], [0.22, 6.73, 47.45], [0.91, 4.73, 44.08], [0.22, 6.73, 42.31], [0.91, 4.74, 40.55], [0.23, 6.73, 37.09], [0.92, 4.74, 35.33], [0.23, 6.73, 33.57], [0.92, 4.73, 30.17], [0.22, 6.73, 28.43], [0.92, 4.74, 26.66], [2.99, 4.33, 50.96], [3.68, 2.33, 49.2], [2.99, 4.33, 47.45], [3.68, 2.34, 44.08], [2.99, 4.34, 42.31], [3.68, 2.34, 40.55], [2.99, 4.34, 37.09], [3.68, 2.34, 35.33], [2.99, 4.34, 33.57], [3.68, 2.34, 30.17], [2.99, 4.33, 28.42], [3.68, 2.33, 26.66]], "largest_force_eV_per_A": 0.013}, "run_times": ["structure search with the learned potential PET-MAD and D3 (273 atoms): 543 s on 16 vCPUs (AMD EPYC).", "r²SCAN+rVV10 potentials and edges of a bulk crystal in our DFT code, 2 runs (3 to 6 atoms): 4 s each on 16 vCPUs (AMD EPYC).", "HSE06 band edges of a bulk crystal in our DFT code, 2 runs (3 to 6 atoms): 4 to 31 s each on 16 vCPUs (AMD EPYC, Intel Xeon).", "r²SCAN+rVV10 relaxation of a slab in our DFT code, 3 runs (84 to 273 atoms): 44 to 814 s each on 16 vCPUs (AMD EPYC).", "r²SCAN+rVV10 single point of a slab in our DFT code (273 atoms): 384 s on 60 vCPUs (Intel Xeon).", "r²SCAN+rVV10 single point of a slab in our DFT code, 2 runs (84 to 189 atoms): 54 to 118 s each on 16 vCPUs (AMD EPYC)."]}